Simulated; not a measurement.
{"series": "Adsorption of the hydrides of C, N, O and F on hydroxylated monoclinic ZrO₂(-111), with 2.3 terminal OH, 2.3 bridging OH and 2.3 H₂O per nm²", "what_changes": "the element", "about": "These values are gathered from the members' own records, and the series may have further members that aren't given here. A pair of members is compared in the methods that have both. The methods disagree on it if two put it in opposite orders, each by more than any stated margin, and it's otherwise too close to tell if one is within that margin. Signs are counted likewise. A percentage is null where the mean size is within the margin. Agreement between methods doesn't show that they're right.", "quantities": [{"quantity": "adsorption energy, in eV", "methods_and_checks": ["Plane-wave PAW DFT, with one adsorbate in a periodic slab's cell. A learned potential proposed the poses, r²SCAN+rVV10 relaxed the best, and the other functionals took its lowest structure, which they relaxed again on metals and left as it was elsewhere, so another form may be lower in them. Each value is for the lowest structure found in which the adsorbate stays whole, counted from the clean slab and the free adsorbate, and is negative for binding. A member that reacted in every start, or in effect in its lowest structure, is missing. Reactions weren't searched for and no barrier was calculated, so a member with no remark on a lower product may be only metastable too. Members can also differ in their cell, as each one's coverage shows, and unlike surfaces in their slab's thickness and in how fully they're ended."], "members": [{"member": "CH4", "note": "0.8 per nm²; no bond to the surface; its class is unchecked against measurements", "r²SCAN+rVV10": -0.25, "rev-vdW-DF2": -0.18, "RPBE-D3": -0.22, "HSE06-D3": -0.26, "ωB97M-V": -0.25}, {"member": "NH3", "note": "0.8 per nm²; N bonded to the surface's Zr at 2.40 Å; its class is unchecked against measurements", "r²SCAN+rVV10": -1.16, "rev-vdW-DF2": -1.03, "RPBE-D3": -1.0, "HSE06-D3": -1.14, "ωB97M-V": -1.16}, {"member": "H2O", "note": "0.8 per nm²; O bonded to the surface's Zr at 2.31 Å, hydrogen-bonded; its class is unchecked against measurements", "r²SCAN+rVV10": -1.06, "rev-vdW-DF2": -0.91, "RPBE-D3": -0.77, "HSE06-D3": -1.01, "ωB97M-V": -1.02}, {"member": "HF", "note": "0.8 per nm²; hydrogen-bonded; the search also met a lower product of a reaction, at -1.77 eV in r²SCAN+rVV10; its class is unchecked against measurements", "r²SCAN+rVV10": -0.83, "rev-vdW-DF2": -0.78, "RPBE-D3": -0.7, "HSE06-D3": -0.8, "ωB97M-V": -0.73}], "agreement": {"margin": 0.05, "all methods": {"on_each_member's_sign": {"agree": 4, "disagree": 0}, "on_each_pair's_order": {"agree": 6, "disagree": 0}}, "rev-vdW-DF2 against r²SCAN+rVV10": {"on_each_member's_sign": {"agree": 4, "disagree": 0}, "on_each_pair's_order": {"agree": 6, "disagree": 0}, "mean_difference": 0.1, "mean_absolute_difference_as_percent_of_the_mean_size": 12.1, "mean_absolute_difference_in_changes_between_members_as_percent_of_their_mean_size": 12.2}, "RPBE-D3 against r²SCAN+rVV10": {"on_each_member's_sign": {"agree": 4, "disagree": 0}, "on_each_pair's_order": {"agree": 6, "disagree": 0}, "mean_difference": 0.152, "mean_absolute_difference_as_percent_of_the_mean_size": 18.5, "mean_absolute_difference_in_changes_between_members_as_percent_of_their_mean_size": 27.4}, "HSE06-D3 against r²SCAN+rVV10": {"on_each_member's_sign": {"agree": 4, "disagree": 0}, "on_each_pair's_order": {"agree": 6, "disagree": 0}, "mean_difference": 0.0225, "mean_absolute_difference_as_percent_of_the_mean_size": 3.3, "mean_absolute_difference_in_changes_between_members_as_percent_of_their_mean_size": 6.4}, "ωB97M-V against r²SCAN+rVV10": {"on_each_member's_sign": {"agree": 4, "disagree": 0}, "on_each_pair's_order": {"agree": 6, "disagree": 0}, "mean_difference": 0.035, "mean_absolute_difference_as_percent_of_the_mean_size": 4.2, "mean_absolute_difference_in_changes_between_members_as_percent_of_their_mean_size": 11.5}}}]}